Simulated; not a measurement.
{"series": "The size of Li on a site of Ga in crystals with a gap, at the charge -2", "what_changes": "the host", "about": "These values are gathered from the members' own records, and the series may have further members that aren't given here. A pair of members is compared in the methods that have both. The methods disagree on it if two put it in opposite orders, each by more than any stated margin, and it's otherwise too close to tell if one is within that margin. Signs are counted likewise. A percentage is null where the mean size is within the margin. Agreement between methods doesn't show that they're right.", "quantities": [{"quantity": "the relaxation volume with the Fermi level tied to the valence band's edge, in Å³", "methods_and_checks": ["Plane-wave PAW DFT, from supercells' stresses, with each method on its own lattice. Against measurements, and as a share of their mean size, HSE06 missed the volumes of 12 dopants in Si, Ge, GaAs and diamond by 20% on average, the pressure shifts of 16 levels in Si, Ge, GaAs and InP by 19%, and the traceless dipoles of 6 defects in Si and diamond by 26%, with every clear sign right. Most of those levels' shifts are largely the band's own. No other host was checked, and so no oxide or nitride."], "members": [{"member": "wurtzite GaN", "HSE06": 1.9, "DD-r²SCAN": 1.7, "r²SCAN": 1.3}, {"member": "zinc-blende GaAs", "HSE06": -0.2, "DD-r²SCAN": 0.2, "r²SCAN": -0.2}, {"member": "zinc-blende GaP", "HSE06": -0.1, "DD-r²SCAN": 0.4, "r²SCAN": 0.1}, {"member": "β-Ga2O3", "HSE06": 3.6, "DD-r²SCAN": 3.2, "r²SCAN": 3.3, "HSEsol": 3.0}], "agreement": {"margin": 0.7, "all methods": {"on_each_member's_sign": {"agree": 2, "disagree": 0, "too_close_to_tell": 2}, "on_each_pair's_order": {"agree": 5, "disagree": 0, "too_close_to_tell": 1}}, "DD-r²SCAN against HSE06": {"on_each_member's_sign": {"agree": 2, "disagree": 0, "too_close_to_tell": 2}, "on_each_pair's_order": {"agree": 5, "disagree": 0, "too_close_to_tell": 1}, "mean_difference": 0.075, "mean_absolute_difference_as_percent_of_the_mean_size": 25.9, "mean_absolute_difference_in_changes_between_members_as_percent_of_their_mean_size": 24.6}, "r²SCAN against HSE06": {"on_each_member's_sign": {"agree": 2, "disagree": 0, "too_close_to_tell": 2}, "on_each_pair's_order": {"agree": 5, "disagree": 0, "too_close_to_tell": 1}, "mean_difference": -0.175, "mean_absolute_difference_as_percent_of_the_mean_size": 19.0, "mean_absolute_difference_in_changes_between_members_as_percent_of_their_mean_size": 20.1}}}]}